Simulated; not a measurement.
{"material": "Pnnm CaBr₂(010) on F-43m CdTe(100)", "family": "junctions of semiconductors and insulators", "design": {"substrate": "CdTe", "film": "CaBr2", "fit": 1}, "method": "One abrupt interface between two stoichiometric slabs in vacuum, at 0 K, with the film strained to the substrate. Indices are on the axes of each space group's standard setting. Each crystal was relaxed beforehand in r²SCAN+rVV10 in VASP. The learned potential PET-MAD ranked its faces and endings, and with D3 chose the arrangement, and but for magnetic metals and some other magnets set the film's thinning and inner displacements and each slab's far face, which DFT holds as they are. r²SCAN+rVV10 in our DFT code (PAW, 480 eV, dipole correction) relaxed up to 6 Å on each side of the interface, and the same atoms of each slab alone, for up to three pairs of endings. The values are those of the pair with the highest work of separation less the cost of its two cuts, which is the potential's less what the bare slabs gain in DFT. Band edges are those of the unstrained bulk crystals in HSE06, plus any spin–orbit shift from r²SCAN in VASP, lined up by the atoms' potentials in each slab's middle, and followed to the interface along any field there.", "check_against_measurements": {"summary": "The valence offsets were compared with published measurements on 103 pairs, whatever face was measured, and the conduction offsets on 40, many of them derived from measured gaps. They were 0.91 and 0.93 eV off (root mean square). Half of the valence offsets were within 0.38 eV, but 19 missed by over 1 eV, and the worst by 3.9 eV. Sorted afterwards, those with a face that is said to be made neutral by a partly filled plane, or with a warning of a field, did no better than predicting no change, and those with a gap of over 6 eV were about 1.2 eV off. The work and the dipole are unchecked. About a fifth of the library was added after this comparison: most of its magnets, ordered alloys and semimetals, every crystal of over 24 atoms, and those with Pr, Nd or a noble gas.", "properties": {"valence offset": {"bar": "missed, with a mean error in a change of 0.92 eV, against a bar of 0.35 and 1.76 for predicting no change", "least_change_taken_as_resolved": "0.95 eV"}, "conduction offset": {"bar": "missed, with a mean error in a change of 0.70 eV, against a bar of 0.35 and 1.42 for predicting no change", "least_change_taken_as_resolved": "0.95 eV"}}}, "known_limit": "Our DFT code often warns that a k-mesh, which is shifted off Γ, lacks the crystal's symmetry. For 107 bulk crystals with that warning, the HSE06 gaps were within 0.1 eV of VASP's. Its effect on the slabs is untested.", "warnings": ["Nothing tests how far the two crystals would react in time, or whether this interface could be grown. Other faces, endings or oxygen contents can give very different values."], "caution": "Some of these results are doubtful; see the notes after them.", "substrate": {"formula": "CdTe", "space_group": "F-43m", "lattice_lengths_A": [6.527, 6.527, 6.527], "face": "(100)", "cells_in_the_ending": 2, "outer_planes_before_relaxing": "Te, Cd₂ at 1.6 Å", "on_the_relaxed_bare_face": "each element's outermost atom lies at a depth of 0.0 Å for Te and 2.1 Å for Cd", "hse06_gap_eV": 1.29, "r2scan_rvv10_gap_without_spin_orbit_coupling_eV": 1.17, "spin_orbit_coupling_included": true, "bare_ionisation_energy_eV": 6.25, "bare_electron_affinity_eV": 4.96}, "film": {"formula": "CaBr2", "space_group": "Pnnm", "lattice_lengths_A": [6.596, 6.896, 4.333], "face": "(010)", "cells_in_the_ending": 1, "outer_planes_before_relaxing": "Br, Ca at 1.2 Å, Br at 2.4 Å", "on_the_relaxed_bare_face": "each element's outermost atom lies at a depth of 0.0 Å for Br and 1.3 Å for Ca", "note": "The lattice lengths are the unstrained crystal's, and the bare levels the strained film's.", "hse06_gap_eV": 5.89, "r2scan_rvv10_gap_without_spin_orbit_coupling_eV": 5.06, "spin_orbit_coupling_included": true, "bare_ionisation_energy_eV": 8.05, "bare_electron_affinity_eV": 2.17}, "fit": "3 cells of CaBr₂(010) on 4 of CdTe(100), with [100] along [001], in 85.2 Å² and 110 atoms; the film is strained by +0.4% and −1.0% in the plane and +0.5% along its normal", "values": {"valence_offset_eV": -2.26, "conduction_offset_eV": 2.34, "work_of_separation_J_per_m2": 0.46, "shortest_distance_across_A": 2.84, "interface_dipole_eV": -0.45, "alignment": "straddling (type I), with the lower conduction edge in CdTe and the higher valence edge in CdTe"}, "standard_errors": {"work_of_separation_J_per_m2": 0.13, "valence_offset_eV": 0.07, "conduction_offset_eV": 0.07, "interface_dipole_eV": 0.4}, "definitions": {"valence_offset_eV": "The film's valence edge less the substrate's.", "conduction_offset_eV": "The film's conduction edge less the substrate's.", "work_of_separation_J_per_m2": "The energy to part the interface into two relaxed slabs, with the film still strained.", "shortest_distance_across_A": "The shortest distance between an atom of the substrate and one of the film.", "interface_dipole_eV": "How far joining raises the film's levels against the substrate's, from where a common vacuum level puts them.", "standard_errors": "Rough allowances for tied endings, a field in a slab, charge in r²SCAN's bands or a semimetal's gap on the k-mesh. They aren't statistical, and leave out the method's own error."}, "search": ["the learned potential PET-MAD, with D3's dispersion, relaxed 32 placings of 2 pairs of endings, and has a work of separation of 0.46 J/m² for this one", "CdTe(100) is made neutral by a partly filled outer plane, and ends, before relaxing and in 2 cells of its face, in Te, Cd₂ at 1.6 Å", "CaBr₂ ends, before relaxing and in one cell of its face, in Br, Ca at 1.2 Å, Br at 2.4 Å"], "other_endings": ["in the same DFT with CdTe ending in Cd, Te₂ at 1.6 Å, which ranks 0.02 J/m² behind: valence offset −2.40 eV, conduction offset +2.19 eV, dipole +0.35 eV and work of separation 0.20 J/m², with a bare ionisation energy of 5.30 eV for CdTe and Br–Cd nearest across (its joined cell's furthest atom, of Cd, moved 1.46 Å; less sure, for a rearranged joined cell and a rearranged bare slab)", "another pair of endings ties with the first, in this ranking or in the potential's alone, so its values could have come first"], "bonding": "shortest distance across 2.84 Å (Br–Cd, the film's atom first); contacts within 1.17 times their covalent radii and 0.7 Å of both atoms' shortest: Br–Cd 4.7 per nm² at 2.84–2.95 Å, Ca–Te 2.3 per nm² at 3.11–3.16 Å", "structure": {"cell_A": [[4.615, 4.615, 0.0], [-9.23, 9.23, 0.0], [0.0, 0.0, 57.6]], "symbols": "Te Cd Cd Te Te Cd Cd Te Te Cd Cd Te Te Cd Cd Te Te Cd Cd Te Te Cd Cd Te Te Cd Cd Te Te Cd Cd Te Te Cd Cd Te Te Cd Cd Te Te Cd Cd Te Te Cd Cd Te Te Cd Cd Te Te Cd Cd Te Br Ca Br Br Ca Br Br Ca Br Br Ca Br Br Ca Br Br Ca Br Br Ca Br Br Ca Br Br Ca Br Br Ca Br Br Ca Br Br Ca Br Br Ca Br Br Ca Br Br Ca Br Br Ca Br Br Ca Br Br Ca Br", "substrate_atoms": 56, "positions_from_the_learned_potential_A": [[-0.02, 2.3, 7.0], [-4.61, 5.21, 9.07], [0.01, 4.02, 9.06], [2.31, 4.62, 10.6], [-2.3, 4.62, 10.59], [-2.28, 6.93, 12.24], [2.29, 6.94, 12.24], [0.0, 2.31, 13.86], [-0.0, 6.92, 13.86], [-9.23, 9.23, 15.5], [0.0, 4.62, 15.5], [2.31, 4.62, 17.13], [-2.31, 4.62, 17.13], [-2.31, 6.92, 18.76], [-2.31, 2.31, 18.76], [-0.0, 2.31, 20.39], [-0.0, 6.92, 20.39], [-9.23, 9.23, 22.02], [0.0, 4.62, 22.02], [2.31, 4.62, 23.66], [-2.31, 4.62, 23.66], [-6.83, 11.55, 25.23], [2.22, 6.91, 25.24], [0.0, 2.3, 26.69], [0.01, 6.99, 26.93], [0.12, 0.14, 28.42], [-0.2, 4.55, 28.31], [-1.91, 4.0, 30.37], [-4.64, 6.91, 7.0], [0.0, 0.59, 9.07], [-4.6, 8.64, 9.06], [-2.31, 9.24, 10.6], [-6.92, 9.24, 10.59], [-6.9, 11.54, 12.24], [-2.33, 11.55, 12.24], [-4.62, 6.92, 13.86], [-4.62, 11.54, 13.86], [-4.62, 4.62, 15.5], [-4.62, 9.23, 15.5], [-2.31, 9.23, 17.13], [-6.92, 9.23, 17.13], [-6.92, 11.54, 18.76], [-6.92, 6.92, 18.76], [-4.62, 6.92, 20.39], [-4.62, 11.54, 20.39], [-4.62, 4.62, 22.02], [-4.62, 9.23, 22.02], [-2.31, 9.23, 23.66], [-6.92, 9.23, 23.66], [-2.35, 6.95, 25.34], [-6.87, 6.9, 25.35], [-4.61, 6.94, 27.13], [-4.63, 11.57, 26.92], [-3.96, 4.63, 28.65], [-5.27, 9.34, 28.56], [-7.28, 9.4, 30.43], [-1.25, 4.24, 50.6], [-3.63, 4.94, 49.27], [1.29, 6.79, 48.3], [-2.5, 6.07, 46.92], [0.18, 5.67, 45.9], [-0.32, 8.25, 44.7], [-1.09, 4.4, 43.65], [-3.66, 4.9, 42.44], [1.45, 6.94, 41.24], [-2.4, 6.17, 40.18], [0.18, 5.67, 38.98], [-0.32, 8.25, 37.77], [-1.09, 4.4, 36.72], [-3.64, 4.88, 35.54], [1.65, 7.11, 34.05], [-1.97, 6.36, 33.75], [0.19, 5.75, 31.89], [-1.09, 7.95, 30.51], [-4.33, 7.32, 50.6], [-6.71, 8.02, 49.27], [-1.78, 9.86, 48.3], [-5.58, 9.14, 46.92], [-2.9, 8.74, 45.9], [-3.39, 11.32, 44.7], [-4.16, 7.48, 43.65], [-6.74, 7.98, 42.44], [-1.63, 10.02, 41.24], [-5.47, 9.25, 40.18], [-2.89, 8.75, 38.98], [-3.39, 11.32, 37.77], [-4.16, 7.48, 36.72], [-6.77, 8.0, 35.52], [-1.24, 10.4, 33.88], [-5.22, 9.68, 33.8], [-2.98, 8.64, 32.48], [-3.59, 10.52, 30.52], [-7.41, 10.39, 50.6], [-0.55, 1.86, 49.27], [-4.86, 12.94, 48.3], [0.58, 2.99, 46.92], [-5.97, 11.82, 45.9], [2.76, 5.17, 44.7], [-7.24, 10.56, 43.65], [-0.59, 1.82, 42.44], [-4.7, 13.09, 41.24], [0.68, 3.09, 40.18], [-5.97, 11.82, 38.98], [2.76, 5.17, 37.77], [-7.24, 10.56, 36.72], [-0.53, 1.88, 35.45], [-4.53, 13.31, 34.01], [0.91, 3.32, 33.33], [-5.92, 11.77, 31.88], [2.27, 4.57, 29.98]], "relaxed_positions_A": [[-0.02, 2.3, 7.0], [-4.61, 5.21, 9.07], [0.01, 4.02, 9.06], [2.31, 4.62, 10.6], [-2.3, 4.62, 10.59], [-2.28, 6.93, 12.24], [2.29, 6.94, 12.24], [0.0, 2.31, 13.86], [0.0, 6.92, 13.86], [-9.23, 9.23, 15.5], [0.0, 4.62, 15.5], [2.31, 4.62, 17.13], [-2.31, 4.62, 17.13], [-2.31, 6.92, 18.76], [-2.31, 2.31, 18.76], [0.0, 2.31, 20.39], [0.0, 6.92, 20.39], [-9.23, 9.23, 22.02], [0.0, 4.62, 22.02], [2.31, 4.62, 23.66], [-2.31, 4.62, 23.66], [-6.83, 11.55, 25.22], [2.21, 6.91, 25.23], [0.0, 2.31, 26.68], [0.01, 6.98, 26.93], [0.11, 0.14, 28.41], [-0.18, 4.54, 28.33], [-1.93, 4.0, 30.37], [-4.64, 6.91, 7.0], [0.0, 0.59, 9.07], [-4.6, 8.64, 9.06], [-2.31, 9.24, 10.6], [-6.92, 9.24, 10.59], [-6.9, 11.54, 12.24], [-2.33, 11.55, 12.24], [-4.62, 6.92, 13.86], [-4.62, 11.54, 13.86], [-4.62, 4.62, 15.5], [-4.62, 9.23, 15.5], [-2.31, 9.23, 17.13], [-6.92, 9.23, 17.13], [-6.92, 11.54, 18.76], [-6.92, 6.92, 18.76], [-4.62, 6.92, 20.39], [-4.62, 11.54, 20.39], [-4.62, 4.62, 22.02], [-4.62, 9.23, 22.02], [-2.31, 9.23, 23.66], [-6.92, 9.23, 23.66], [-2.35, 6.94, 25.33], [-6.87, 6.9, 25.34], [-4.61, 6.94, 27.12], [-4.63, 11.56, 26.92], [-3.96, 4.62, 28.64], [-5.28, 9.32, 28.58], [-7.31, 9.43, 30.43], [-1.24, 4.25, 50.61], [-3.62, 4.95, 49.28], [1.31, 6.8, 48.31], [-2.49, 6.08, 46.93], [0.19, 5.68, 45.91], [-0.3, 8.26, 44.71], [-1.07, 4.41, 43.66], [-3.65, 4.91, 42.45], [1.46, 6.95, 41.25], [-2.38, 6.18, 40.19], [0.19, 5.68, 38.99], [-0.3, 8.26, 37.78], [-1.07, 4.41, 36.73], [-3.63, 4.89, 35.54], [1.65, 7.11, 34.07], [-1.96, 6.36, 33.75], [0.21, 5.76, 31.89], [-1.09, 7.94, 30.51], [-4.32, 7.33, 50.61], [-6.7, 8.03, 49.28], [-1.77, 9.87, 48.31], [-5.56, 9.15, 46.93], [-2.88, 8.75, 45.91], [-3.38, 11.34, 44.71], [-4.15, 7.49, 43.66], [-6.73, 7.99, 42.45], [-1.61, 10.03, 41.25], [-5.46, 9.26, 40.19], [-2.88, 8.76, 38.99], [-3.38, 11.34, 37.78], [-4.15, 7.49, 36.73], [-6.76, 8.01, 35.52], [-1.26, 10.38, 33.9], [-5.22, 9.68, 33.79], [-2.99, 8.62, 32.47], [-3.58, 10.51, 30.51], [-7.39, 10.4, 50.61], [-0.54, 1.87, 49.28], [-4.85, 12.95, 48.31], [0.59, 3.0, 46.93], [-5.96, 11.83, 45.91], [2.77, 5.18, 44.71], [-7.23, 10.57, 43.66], [-0.57, 1.83, 42.45], [-4.69, 13.1, 41.25], [0.69, 3.1, 40.19], [-5.96, 11.83, 38.99], [2.77, 5.18, 37.78], [-7.23, 10.57, 36.73], [-0.51, 1.89, 35.45], [-4.53, 13.31, 34.03], [0.92, 3.32, 33.32], [-5.89, 11.8, 31.86], [2.27, 4.58, 29.96]], "largest_force_eV_per_A": 0.019}, "notes_on_the_results": {"warnings": ["CdTe's bare levels, and so the dipole, are those of its partly filled plane, and may be far from a real surface's. So may the line-up, where the crystals hardly bond."]}, "run_times": ["structure search with the learned potential PET-MAD and D3 (110 atoms): 250 s on 16 vCPUs (AMD EPYC).", "r²SCAN+rVV10 potentials and edges of a bulk crystal in our DFT code, 2 runs (2 to 6 atoms): 4 s each on 16 vCPUs (AMD EPYC).", "HSE06 band edges of a bulk crystal in our DFT code, 2 runs (2 to 6 atoms): 7 to 9 s each on 16 vCPUs (AMD EPYC).", "r²SCAN+rVV10 relaxation of a slab in our DFT code, 5 runs (54 to 110 atoms): 121 to 509 s each on 16 vCPUs (AMD EPYC, Intel Xeon).", "r²SCAN+rVV10 single point of a slab in our DFT code, 5 runs (54 to 110 atoms): 34 to 245 s each on 16 vCPUs (AMD EPYC, Intel Xeon)."]}